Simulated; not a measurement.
{"formula": "Sc2Pt4InGe", "space_group": "Amm2", "property": "plasma frequency and Fermi velocity", "method": {"name": "r²SCAN", "program": "The DFT code and BoltzTraP2 26.3.1", "known_error": "In our tests on 28 metals, its plasma frequencies missed the measured ones by 13% in the median and were mostly too high, most of all in the magnets Fe and FeSn, at 1.7 and 2.6 times the measured."}, "notes": ["BoltzTraP2 interpolated the bands from 605 irreducible k-points. The sums over the Fermi surface are at 300 K, without spin–orbit coupling. The plasma frequency is Drude's, unscreened. All electrons are taken to have one mean free path λ, which isn't calculated. Correlations that make electrons heavier are left out."], "values": {"plasma_frequency_eV": 3.21, "rms_fermi_velocity_1e5_m_per_s": 4.67, "resistivity_times_mean_free_path_1e-16_ohm_m2": 24.0, "lowest_plasma_frequency_eV": 2.25, "highest_plasma_frequency_eV": 4.4, "resistivity_times_mean_free_path_along_best_axis_1e-16_ohm_m2": 13.5, "resistivity_times_mean_free_path_along_worst_axis_1e-16_ohm_m2": 44.8}, "structure": {"cell": {"a": 7.279, "b": 3.449, "c": 11.194}, "sites": [["Sc", "2a", 0, 0, 0], ["Sc", "2b", 0.5, 0, 0.0556], ["Pt", "4c", 0.2134, 0, 0.6452], ["Pt", "4c", 0.3079, 0, 0.4027], ["In", "2a", 0, 0, 0.2731], ["Ge", "2b", 0.5, 0, 0.7812]], "relaxed_in": "r²SCAN", "starting_structure": "a guess, made by putting other elements into a known structure and scaling its cell"}, "ground_state": {"method": "r²SCAN", "program": "dft", "energy_above_hull_meV_per_atom": 77, "magnetic_order": "none"}, "notes_on_the_results": {"notes": ["The plasma frequency is 4.40 eV along b, 2.55 along a and 2.25 along c, with a root mean square of 3.21. On their own k-mesh, these sums have 0.32 states per eV and atom at the Fermi level.", "The resistivity times λ is 13.5 × 10⁻¹⁶ Ω m² along b, 35.4 along a and 44.8 along c, with a harmonic mean of 24.0."]}, "run_times": {"this_property": ["r²SCAN single point with band energies (8 atoms, 400 k-points, bands at 102 k-points): 34 s on 4 vCPUs (AMD EPYC).", "r²SCAN single point with band energies, 4 runs (8 atoms, 400 k-points): from 13 s (bands at 264 k-points) to 20 s (bands at 320 k-points) on 16 vCPUs (AMD EPYC), summing to 69 s.", "BoltzTraP2, band interpolation and Boltzmann transport, 3 runs (8 atoms, 5 bands): from 6 s (102 irreducible k-points) to 8 s (605 irreducible k-points) on 4 vCPUs (AMD EPYC), summing to 21 s.", "Together these used 22 vCPU-minutes."]}}